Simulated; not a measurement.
{"formula": "LaAg2O4", "space_group": "C2/c", "property": "Bader charges", "method": {"name": "r²SCAN, with Bader's analysis of the density", "program": "our DFT code", "known_error": "In our tests on over 100 crystals, our DFT code's and VASP's mean charges of an element differed by 0.01 e in the median, and by about 0.3 e at most, in perchlorates, where our DFT code's match a calculation with all the electrons."}, "notes": ["Sites are numbered by element in the order of the structure's list, and are given only where an element's atoms differ by 0.05 e or more.", "A Bader charge is not an oxidation state: in a salt it's usually smaller, and in an alloy it also counts how the atoms share the space.", "Our own script averages the atoms' charges, and gives any maximum of the density on a bond between two like atoms of a non-metal or metalloid to those atoms.", "The remaining notes are on the crystal's structure and ground state.", "r²SCAN can choose the wrong magnetic order, or give one to a crystal that really has none."], "caution": "The crystal's structure or ground state is in some doubt; see the notes after the results.", "structure": {"cell": {"a": 8.47, "b": 10.373, "c": 6.054, "beta": 133.45}, "sites": [["Ag", "4a", 0, 0, 0], ["Ag", "4c", 0.25, 0.25, 0], ["La", "4e", 0, 0.3754, 0.25], ["O", "8f", 0.1593, 0.181, 0.2086], ["O", "8f", 0.2002, 0.4256, 0.0878]], "relaxed_in": "r²SCAN", "starting_structure": "a guess, made by putting other elements into another crystal's structure, and relaxing or resizing it with learned potentials"}, "values": {"mean_charges_e": {"Ag": 1.02, "La": 2.21, "O": -1.06}, "charges_of_unlike_sites_e": {"Ag1": 0.94, "Ag2": 1.11}, "mean_basin_volumes_Å3": {"Ag": 14.7, "La": 17.7, "O": 12.4}}, "ground_state": {"method": "r²SCAN", "program": "our DFT code", "energy_above_hull_meV_per_atom": 0, "magnetic_order": "antiferromagnetic"}, "notes_on_the_results": {"notes": ["The remaining notes are on the crystal's structure and ground state.", "Without a U, the gap in r²SCAN of a compound with moments on an open d shell can be several times too narrow."]}, "run_times": {"this_property": ["Our DFT code, r²SCAN single point with Bader charges (14 atoms, 192 k-points, spin-polarised): 36 s on 16 vCPUs (AMD EPYC)."]}}